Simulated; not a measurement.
{"formula": "Y4NCl6", "space_group": "Pbam", "property": "Bader charges", "method": {"name": "r²SCAN+rVV10, with Bader's analysis of the density", "program": "our DFT code", "known_error": "In our tests on over 100 crystals, our DFT code's and VASP's mean charges of an element differed by 0.01 e in the median, and by about 0.3 e at most, in perchlorates, where our DFT code's match a calculation with all the electrons."}, "notes": ["Sites are numbered by element in the order of the structure's list, and are given only where an element's atoms differ by 0.05 e or more.", "A Bader charge is not an oxidation state: in a salt it's usually smaller, and in an alloy it also counts how the atoms share the space.", "Our own script averages the atoms' charges, and gives any maximum of the density on a bond between two like atoms of a non-metal or metalloid to those atoms.", "Electrons between the atoms, as in an electride, count as an atom's unless the density has a maximum there.", "The remaining notes are on the crystal's structure and ground state.", "Without a U, r²SCAN+rVV10 can turn an insulating oxide or halide with moments into a metal.", "r²SCAN+rVV10 can give a metal moments that are too large, or that the real one lacks, and can choose the wrong order."], "caution": "The crystal's structure or ground state is in some doubt; see the notes after the results.", "values": {"mean_charges_e": {"Y": 1.76, "N": -2.21, "Cl": -0.8}, "charges_of_unlike_sites_e": {"Y1": 1.78, "Y2": 1.73}, "mean_basin_volumes_Å3": {"Y": 15.0, "N": 17.4, "Cl": 30.0}}, "structure": {"cell": {"a": 12.113, "b": 12.676, "c": 3.688}, "sites": [["Y", "4g", 0.1231, 0.1477, 0], ["Y", "4h", 0.1038, 0.921, 0.5], ["N", "2a", 0, 0, 0], ["Cl", "4g", 0.2375, 0.8227, 0], ["Cl", "4h", 0.0118, 0.2627, 0.5], ["Cl", "4h", 0.2347, 0.57, 0.5]], "relaxed_in": "r²SCAN+rVV10", "starting_structure": "a guess, made by putting other elements into another crystal's structure, and relaxing or resizing it with learned potentials"}, "ground_state": {"method": "r²SCAN+rVV10", "program": "our DFT code", "energy_above_hull_meV_per_atom": 42, "magnetic_order": "ferromagnetic", "kind_of_order_is_decided_in_this_method": false}, "notes_on_the_results": {"notes": ["The basins leave out 9% of the cell, where the density is under 0.001 electrons per bohr³.", "The remaining notes are on the crystal's structure and ground state.", "The magnetic order is undecided, since the lowest states are too close to rank with confidence."]}, "run_times": {"this_property": ["Our DFT code, r²SCAN+rVV10 single point with Bader charges (22 atoms, 162 k-points, spin-polarised): 2.0 min on 16 vCPUs (Intel Xeon)."]}}